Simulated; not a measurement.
{"series": "Reactions of TaH3F2 in the gas: exchange at Ta–F", "what_changes": "the other molecule", "about": "These values are gathered from the members' own records, and the series may have further members that aren't given here. A pair of members is compared in the methods that have both. The methods disagree on it if two put it in opposite orders, each by more than any stated margin, and it's otherwise too close to tell if one is within that margin. Signs are counted likewise. A percentage is null where the mean size is within the margin. Agreement between methods doesn't show that they're right.", "quantities": [{"quantity": "the reaction's enthalpy at 298 K, in kJ/mol", "methods_and_checks": ["Single points in def2-TZVPD in PySCF, on ωB97X-D3(BJ) structures (or in a few cases ωB97X-V's) that the learned potential OrbMol-v2 proposed, with harmonic thermal terms. Each is one reaction of free molecules in the gas, which was listed by rule, and the pair may react faster in another way. Against measurements on small molecules, ωB97M-V missed three of our five marks. Its reaction enthalpies are off by 7 kJ/mol on average (8%) in 27 cases with no transition metal, which passed, and by 20 (24%) in 14 with one, which missed. Its 16 rates of abstraction are off threefold on average, which passed. Its 12 other rates are off twentyfold, and their changes between like cases by 106%, which missed. The worst are its only two of transition metals: Ti(NMe2)4 with NH3 is ten million times too slow, for no known reason, and Fe(CO)4 with H2, which changes spin, 20,000 times too fast. Its 20 activation energies are off by 7 kJ/mol (42%), which missed. In that order CCSD(T), which lacks that Ti case, is off by 6%, 16%, elevenfold, eightfold and 21%. Four more cases have no calculated rate. Nearly all the rates are of silanes and germanes, and none is of Mo, W, Ru, Rh or Ir, nor of an exchange between centres, a silylation, an addition to an oxo or a transfer of O."], "members": [{"member": "TaH3F2 + AlH3 → TaH4F + AlH2F", "note": "Its own record has doubts.", "ωB97M-V": 42.6, "PW6B95-D3(BJ)": 45.0, "PBE0-D3(BJ)": 48.2, "r²SCAN-D4": 51.5}, {"member": "TaH3F2 + BH3 → TaH4F + BH2F", "note": "Its own record has doubts.", "ωB97M-V": 80.7, "PW6B95-D3(BJ)": 79.6, "PBE0-D3(BJ)": 81.9, "r²SCAN-D4": 90.4}, {"member": "TaH3F2 + H2 → TaH4F + HF", "ωB97M-V": 219.2, "PW6B95-D3(BJ)": 223.0, "PBE0-D3(BJ)": 217.2, "r²SCAN-D4": 236.5}, {"member": "TaH3F2 + SiH4 → TaH4F + SiH3F", "ωB97M-V": 106.5, "PW6B95-D3(BJ)": 110.1, "PBE0-D3(BJ)": 113.5, "r²SCAN-D4": 118.7}], "agreement": {"margin": 4.0, "all methods": {"on_each_member's_sign": {"agree": 4, "disagree": 0}, "on_each_pair's_order": {"agree": 6, "disagree": 0}}, "PW6B95-D3(BJ) against ωB97M-V": {"on_each_member's_sign": {"agree": 4, "disagree": 0}, "on_each_pair's_order": {"agree": 6, "disagree": 0}, "mean_difference": 2.17, "mean_absolute_difference_as_percent_of_the_mean_size": 2.4, "mean_absolute_difference_in_changes_between_members_as_percent_of_their_mean_size": 2.9}, "PBE0-D3(BJ) against ωB97M-V": {"on_each_member's_sign": {"agree": 4, "disagree": 0}, "on_each_pair's_order": {"agree": 6, "disagree": 0}, "mean_difference": 2.95, "mean_absolute_difference_as_percent_of_the_mean_size": 3.5, "mean_absolute_difference_in_changes_between_members_as_percent_of_their_mean_size": 5.7}, "r²SCAN-D4 against ωB97M-V": {"on_each_member's_sign": {"agree": 4, "disagree": 0}, "on_each_pair's_order": {"agree": 6, "disagree": 0}, "mean_difference": 12.0, "mean_absolute_difference_as_percent_of_the_mean_size": 10.7, "mean_absolute_difference_in_changes_between_members_as_percent_of_their_mean_size": 5.0}}}]}